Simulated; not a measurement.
{"reaction": "SiH(CH3)3 + CH3SH → Si(CH3)3(SCH3) + H2", "what": "Protolysis in the gas: the CH3S of CH3SH takes the place of H on Si, and that leaves with its H.", "about": "One reaction of two uncharged molecules in the gas. The first is a precursor for atomic layer or chemical vapour deposition, a fragment of one or the product of its earlier exchanges, and the other a co-reactant, etchant, by-product or radical that it may meet. Such reactions run where doses overlap, and are only analogues of those on a surface. The reaction was listed by rule, so the same pair may react faster in another way, and its molecules may never have been made. Each is taken as a monomer, though some, such as BH3 and many of Al's, dimerise. Formulas show which atoms are joined, and no multiple bonds.", "method": {"program": "PySCF 2.15.1, in Gaussian basis sets with density fitting. Elements beyond Kr have scalar-relativistic core potentials, and lighter ones no relativity.", "search": "The learned potential OrbMol-v2 searched each molecule's shapes, conformers and spins. It sought the path from random guesses with the bonds half made, and by drawing the free molecules together, and followed each saddle down on both sides. Isomers of one complex are taken to interconvert freely.", "structures": "The lowest few forms of each molecule and the lowest path's saddles were relaxed in ωB97X-D3(BJ), in def2-TZVP with def2-SVP on C and H. So were that path's intermediates, and the reactants' complex and the deepest one where the potential binds them by over 34 kJ/mol, in one whole spin. That functional also gave the harmonic vibrations (by finite differences), the dipoles, the Mayer bond orders and the Hirshfeld charges, whose free atoms are spherical, spin-restricted Hartree–Fock ones.", "energies": "Single points on those structures in def2-TZVPD, with no counterpoise correction. ωB97M-V is the main method, and each molecule has the spin that is lowest in it. Open shells are unrestricted, and so is a singlet saddle, pair's complex or molecule with a partly filled d shell, where ωB97X-D3(BJ) finds that lower. Those states were tested for stability only in that functional, from which the others start. The d⁰ molecules of Cr, Ru and Os were tested too, unless a doubt says otherwise, but are taken as open shells only where all four functionals prefer that by 8 kJ/mol or more, since exact exchange favours it. Other singlet molecules are restricted and untested. r²SCAN has no exact exchange, and usually puts barriers too low. Spin–orbit coupling is left out, but for the levels of free O, OH and halogen atoms, which are from separate first-order PBE0 runs in our DFT code.", "CCSD(T)": "On restricted Hartree–Fock orbitals with a frozen core, in def2-TZVPP, plus MP2's change on going to def2-QZVPP. It isn't extrapolated to a complete basis. Transition metals' outer s and p shells, and the d shells of Ga to Br and In to I, are correlated in these valence bases with no counterpoise correction, which overbinds their saddles and complexes (by up to 26 kJ/mol, or 39%, in a few tests in MP2).", "thermal_terms": "Ideal gases at 1 bar, of rigid rotors with unscaled harmonic vibrations, each in one conformer. The entropy of modes under about 100 cm⁻¹ is damped by Grimme's formula. All the methods share these terms.", "rates": "Transition-state theory from the free reactants over each saddle, with Eckart's tunnelling. That is in series with their meeting, as hard spheres 5 Å across, and with the products' parting, by detailed balance with such a meeting (or for a single product, with its falling apart at kT/h). They're forward rates, in the limit of high pressure, with any complex in a steady state. An error of 10 kJ/mol changes one eightfold at 300 °C. The shared entropies' error can be tenfold too, and isn't in the spread."}, "known_errors": ["Against measurements on small molecules, ωB97M-V missed three of our five marks. Its reaction enthalpies are off by 7 kJ/mol on average (8%) in 27 cases with no transition metal, which passed, and by 20 (24%) in 14 with one, which missed. Its 16 rates of abstraction are off threefold on average, which passed. Its 12 other rates are off twentyfold, and their changes between like cases by 106%, which missed. The worst are its only two of transition metals: Ti(NMe2)4 with NH3 is ten million times too slow, for no known reason, and Fe(CO)4 with H2, which changes spin, 20,000 times too fast. Its 20 activation energies are off by 7 kJ/mol (42%), which missed. In that order CCSD(T), which lacks that Ti case, is off by 6%, 16%, elevenfold, eightfold and 21%. Four more cases have no calculated rate. Nearly all the rates are of silanes and germanes, and none is of Mo, W, Ru, Rh or Ir, nor of an exchange between centres, a silylation, an addition to an oxo or a transfer of O.", "In 47 random cases with a rate, most of them small, a separate search from other random starts gave one over ten times higher in 1 (2%), by 300,000 times, and over ten times lower in 2.", "DFT refines only the potential's lowest saddle for a stage, unless that fails. "], "molecules": {"SiH(CH3)3": {"spin": "singlet", "reacting_bonds": ["Si–H 1.49 Å, order 0.94"], "charges_e": ["Si +0.36"], "dipole_D": 0.64, "symmetry_number": 3}, "CH3SH": {"spin": "singlet", "reacting_bonds": ["H–S 1.34 Å, order 0.98"], "dipole_D": 1.59, "symmetry_number": 1}, "Si(CH3)3(SCH3)": {"spin": "singlet", "reacting_bonds": ["Si–S 2.14 Å, order 1.10"], "charges_e": ["Si +0.35"], "dipole_D": 1.82, "symmetry_number": 1}, "H2": {"spin": "singlet", "reacting_bonds": ["H–H 0.76 Å, order 1.00"], "dipole_D": 0.0, "symmetry_number": 2}}, "reaction_enthalpy_at_298_K_kJ_mol": {"ωB97M-V": -52.9, "PW6B95-D3(BJ)": -53.9, "PBE0-D3(BJ)": -55.5, "r²SCAN-D4": -58.4, "CCSD(T)": -53.6, "range": "5.5 kJ/mol, 10% of their mean size", "signs": "agree"}, "of_which_zero_point_kJ_mol": -12.5, "reaction_entropy_at_298_K_J_mol_K": -36.1, "ωB97M-V_reaction_free_energy_at_1_bar_kJ_mol": {"100 °C": -39.1, "200 °C": -35.4, "300 °C": -31.9, "400 °C": -28.7}, "paths": [{"whole_spin": "singlet", "tries": 128, "path": "The lowest found. A lower one may exist.", "stages": [{"saddle_between": "the reactants' complex and the products' complex, by descents on the potential, whose saddle is like this one", "imaginary_mode_cm-1": "1091i", "enthalpy_over_the_free_reactants_at_298_K_kJ_mol": {"ωB97M-V": 184.2, "PW6B95-D3(BJ)": 176.0, "PBE0-D3(BJ)": 163.3, "r²SCAN-D4": 159.2, "CCSD(T)": 189.4, "range": "30.2 kJ/mol, 17% of their mean size", "signs": "agree"}, "of_which_zero_point_kJ_mol": -4.1, "entropy_at_298_K_J_mol_K": -161.0, "parting": ["Si–H 1.79 Å, order 0.39", "H–S 1.72 Å, order 0.33"], "forming": ["Si–S 2.54 Å, order 0.60", "H–H 0.94 Å, order 0.45"], "other_bonds_between_the_two": ["Si–H 1.87 Å, order 0.19"], "charge_on_the_first_reactants_atoms_e": 0.12, "structure_Å": "C 0.00 0.00 0.00; H 0.87 -0.44 -0.51; H 0.38 0.80 0.65; H -0.49 -0.75 0.63; Si -1.18 0.69 -1.28; H -1.76 2.38 -1.27; C -0.01 1.41 -2.58; H 0.62 0.60 -3.00; H 0.66 2.17 -2.16; H -0.57 1.87 -3.42; C -2.34 -0.44 -2.20; H -1.85 -0.84 -3.10; H -2.67 -1.27 -1.56; H -3.23 0.12 -2.51; C -2.09 1.87 1.71; H -2.79 2.42 2.35; H -1.46 1.23 2.34; H -1.43 2.61 1.21; S -2.99 0.90 0.49; H -2.40 1.98 -0.72"}]}], "rates": {"°C": [100, 200, 300, 400], "log10_rate_constant_cm3_per_molecule_and_s": {"ωB97M-V": [-40.3, -34.8, -31.2, -28.6], "PW6B95-D3(BJ)": [-39.1, -33.9, -30.4, -28.0], "PBE0-D3(BJ)": [-37.3, -32.5, -29.3, -27.0], "r²SCAN-D4": [-36.8, -32.0, -28.9, -26.6], "CCSD(T)": [-41.0, -35.4, -31.6, -29.0], "range": [4.2, 3.4, 2.7, 2.4]}, "ωB97M-V_log10_chance_per_collision": [-30.9, -25.5, -21.9, -19.3], "ωB97M-V_limited_at_300_°C_by": "a saddle", "ωB97M-V_tunnelling_factor_at_the_highest_saddle": [2.4, 1.7, 1.4, 1.3]}, "run_times": ["search over shapes, conformers and spins, with the learned potential OrbMol-v2, 4 runs (2 to 18 atoms): 12 to 29 s each on 4 vCPUs (AMD EPYC, Intel Xeon).", "ωB97X-D3(BJ) relaxations and vibrations, and single points in four functionals, in PySCF, 3 runs (2 to 14 atoms): 8 to 213 s each on 4 vCPUs (AMD EPYC).", "ωB97X-D3(BJ) relaxations and vibrations, and single points in four functionals, in PySCF (18 atoms): 401 s on 8 vCPUs (AMD EPYC).", "search for a reaction's path, with the learned potential OrbMol-v2, 2 runs (20 atoms): 319 to 806 s each on 16 vCPUs (AMD EPYC, Intel Xeon).", "ωB97X-D3(BJ) saddle search and vibrations, and single points in four functionals, in PySCF (20 atoms): 842 s on 8 vCPUs (AMD EPYC).", "CCSD(T) in a triple-zeta basis, and MP2 in that and a quadruple-zeta one, in PySCF, 2 runs (18 to 20 atoms): 2,267 to 3,015 s each on 16 vCPUs (AMD EPYC).", "CCSD(T) in a triple-zeta basis, and MP2 in that and a quadruple-zeta one, in PySCF (14 atoms): 525 s on 8 vCPUs (Intel Xeon).", "CCSD(T) in a triple-zeta basis, and MP2 in that and a quadruple-zeta one, in PySCF, 2 runs (2 to 6 atoms): 4 to 28 s each on 4 vCPUs (AMD EPYC)."]}